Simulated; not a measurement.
{"series": "Adsorption of the hydrides of group 15 on Ru(0001), with a full layer of H in fcc hollows", "what_changes": "the element", "about": "These values are gathered from the members' own records, and the series may have further members that aren't given here. A pair of members is compared in the methods that have both. The methods disagree on it if two put it in opposite orders, each by more than any stated margin, and it's otherwise too close to tell if one is within that margin. Signs are counted likewise. A percentage is null where the mean size is within the margin. Agreement between methods doesn't show that they're right.", "quantities": [{"quantity": "adsorption energy, in eV", "methods_and_checks": ["Plane-wave PAW DFT, with one adsorbate in a periodic slab's cell. A learned potential proposed the poses, r²SCAN+rVV10 relaxed the best, and the other functionals took its lowest structure, which they relaxed again on metals and left as it was elsewhere, so another form may be lower in them. Each value is for the lowest structure found in which the adsorbate stays whole, counted from the clean slab and the free adsorbate, and is negative for binding. A member that reacted in every start, or in effect in its lowest structure, is missing. Reactions weren't searched for and no barrier was calculated, so a member with no remark on a lower product may be only metastable too. Members can also differ in their cell, as each one's coverage shows, and unlike surfaces in their slab's thickness and in how fully they're ended."], "members": [{"member": "NH3", "note": "1.0 per nm²; N bonded to the surface's Ru at 2.35 Å; its class is unchecked against measurements", "r²SCAN+rVV10": -0.4, "rev-vdW-DF2": -0.33, "vdW-DF2": -0.21, "RPBE": -0.02}, {"member": "PH3", "note": "1.0 per nm²; P bonded to the surface's Ru at 2.29 Å; its class is unchecked against measurements", "r²SCAN+rVV10": -0.64, "rev-vdW-DF2": -0.52, "vdW-DF2": -0.2, "RPBE": -0.02}, {"member": "AsH3", "note": "1.0 per nm²; As bonded to the surface's Ru at 2.51 Å; its class is unchecked against measurements", "r²SCAN+rVV10": -0.27, "rev-vdW-DF2": -0.18, "vdW-DF2": -0.2, "RPBE": 0.32}], "agreement": {"margin": 0.05, "all methods": {"on_each_member's_sign": {"agree": 0, "disagree": 1, "too_close_to_tell": 2}, "on_each_pair's_order": {"agree": 0, "disagree": 0, "too_close_to_tell": 3}}, "rev-vdW-DF2 against r²SCAN+rVV10": {"on_each_member's_sign": {"agree": 3, "disagree": 0}, "on_each_pair's_order": {"agree": 3, "disagree": 0}, "mean_difference": 0.0933, "mean_absolute_difference_as_percent_of_the_mean_size": 21.4, "mean_absolute_difference_in_changes_between_members_as_percent_of_their_mean_size": 13.5}, "vdW-DF2 against r²SCAN+rVV10": {"on_each_member's_sign": {"agree": 3, "disagree": 0}, "on_each_pair's_order": {"agree": 0, "disagree": 0, "too_close_to_tell": 3}, "mean_difference": 0.233, "mean_absolute_difference_as_percent_of_the_mean_size": 53.4, "mean_absolute_difference_in_changes_between_members_as_percent_of_their_mean_size": 100.0}, "RPBE against r²SCAN+rVV10": {"on_each_member's_sign": {"agree": 0, "disagree": 1, "too_close_to_tell": 2}, "on_each_pair's_order": {"agree": 2, "disagree": 0, "too_close_to_tell": 1}, "mean_difference": 0.53, "mean_absolute_difference_as_percent_of_the_mean_size": 121.4, "mean_absolute_difference_in_changes_between_members_as_percent_of_their_mean_size": 64.9}}}]}